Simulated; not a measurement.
{"series": "Ordered monolayers: R = 1H,1H,2H,2H-perfluorodecyl; diamond(111), with one H on each top C atom; 2.61 molecules per nm²", "what_changes": "the head", "about": "These values are gathered from the members' own records, and the series may have further members that aren't given here. A pair of members is compared in the methods that have both. The methods disagree on it if two put it in opposite orders, each by more than any stated margin, and it's otherwise too close to tell if one is within that margin. Signs are counted likewise. A percentage is null where the mean size is within the margin. Agreement between methods doesn't show that they're right.", "quantities": [{"quantity": "the energy of the equation, per molecule, in eV", "methods_and_checks": ["Plane-wave PAW DFT in VASP 6.6.1, at 0 K with no vibrations. rev-vdW-DF2 relaxed the structures, and r²SCAN+rVV10, optB88-vdW and BEEF-vdW are single points on those. These calculations missed our marks against measured monolayers, as their changes of work function are off by 69 to 87%, mostly too negative, and their energies are unchecked. A second, harder search of 55 random layers found a packing over 0.1 eV lower for 3 of them, by up to 0.3 eV (16%). It moved their changes of work function, which depend strongly on the packing, by about 0.14 eV (12%) on average, and by up to 1.6 eV."], "members": [{"member": "C–H* + R–CH=CH₂ → C–CH₂CH₂R*", "rev-vdW-DF2": -0.9, "r²SCAN+rVV10": -1.08, "optB88-vdW": -1.27, "BEEF-vdW": -0.68}, {"member": "C–H* + R–C≡CH → C–CH=CHR*", "rev-vdW-DF2": -1.78, "r²SCAN+rVV10": -1.96, "optB88-vdW": -2.2, "BEEF-vdW": -1.64}], "agreement": {"margin": 0.1, "all methods": {"on_each_member's_sign": {"agree": 2, "disagree": 0}, "on_each_pair's_order": {"agree": 1, "disagree": 0}}, "r²SCAN+rVV10 against rev-vdW-DF2": {"on_each_member's_sign": {"agree": 2, "disagree": 0}, "on_each_pair's_order": {"agree": 1, "disagree": 0}, "mean_difference": -0.18, "mean_absolute_difference_as_percent_of_the_mean_size": 13.4, "mean_absolute_difference_in_changes_between_members_as_percent_of_their_mean_size": 0.0}, "optB88-vdW against rev-vdW-DF2": {"on_each_member's_sign": {"agree": 2, "disagree": 0}, "on_each_pair's_order": {"agree": 1, "disagree": 0}, "mean_difference": -0.395, "mean_absolute_difference_as_percent_of_the_mean_size": 29.5, "mean_absolute_difference_in_changes_between_members_as_percent_of_their_mean_size": 5.7}, "BEEF-vdW against rev-vdW-DF2": {"on_each_member's_sign": {"agree": 2, "disagree": 0}, "on_each_pair's_order": {"agree": 1, "disagree": 0}, "mean_difference": 0.18, "mean_absolute_difference_as_percent_of_the_mean_size": 13.4, "mean_absolute_difference_in_changes_between_members_as_percent_of_their_mean_size": 9.1}}}, {"quantity": "the change of work function, in eV", "methods_and_checks": ["Plane-wave PAW DFT in VASP 6.6.1, at 0 K with no vibrations. rev-vdW-DF2 relaxed the structures, and r²SCAN+rVV10, optB88-vdW and BEEF-vdW are single points on those. These calculations missed our marks against measured monolayers, as their changes of work function are off by 69 to 87%, mostly too negative, and their energies are unchecked. A second, harder search of 55 random layers found a packing over 0.1 eV lower for 3 of them, by up to 0.3 eV (16%). It moved their changes of work function, which depend strongly on the packing, by about 0.14 eV (12%) on average, and by up to 1.6 eV."], "members": [{"member": "C–H* + R–CH=CH₂ → C–CH₂CH₂R*", "rev-vdW-DF2": 0.28, "r²SCAN+rVV10": 0.33, "optB88-vdW": 0.3, "BEEF-vdW": 0.3}, {"member": "C–H* + R–C≡CH → C–CH=CHR*", "rev-vdW-DF2": 0.17, "r²SCAN+rVV10": 0.21, "optB88-vdW": 0.19, "BEEF-vdW": 0.2}], "agreement": {"margin": 0.3, "all methods": {"on_each_member's_sign": {"agree": 0, "disagree": 0, "too_close_to_tell": 2}, "on_each_pair's_order": {"agree": 0, "disagree": 0, "too_close_to_tell": 1}}, "r²SCAN+rVV10 against rev-vdW-DF2": {"on_each_member's_sign": {"agree": 0, "disagree": 0, "too_close_to_tell": 2}, "on_each_pair's_order": {"agree": 0, "disagree": 0, "too_close_to_tell": 1}, "mean_difference": 0.045, "mean_absolute_difference_as_percent_of_the_mean_size": null, "mean_absolute_difference_in_changes_between_members_as_percent_of_their_mean_size": null}, "optB88-vdW against rev-vdW-DF2": {"on_each_member's_sign": {"agree": 0, "disagree": 0, "too_close_to_tell": 2}, "on_each_pair's_order": {"agree": 0, "disagree": 0, "too_close_to_tell": 1}, "mean_difference": 0.02, "mean_absolute_difference_as_percent_of_the_mean_size": null, "mean_absolute_difference_in_changes_between_members_as_percent_of_their_mean_size": null}, "BEEF-vdW against rev-vdW-DF2": {"on_each_member's_sign": {"agree": 0, "disagree": 0, "too_close_to_tell": 2}, "on_each_pair's_order": {"agree": 0, "disagree": 0, "too_close_to_tell": 1}, "mean_difference": 0.025, "mean_absolute_difference_as_percent_of_the_mean_size": null, "mean_absolute_difference_in_changes_between_members_as_percent_of_their_mean_size": null}}}]}